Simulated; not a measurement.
{"property": "structure and energy of a dislocation's core", "host": "AlAs", "host_structure": "zinc-blende", "dislocation": "perfect 60° dislocation", "burgers_vector": "1/2⟨110⟩, 4.02 Å long", "line": "⟨110⟩", "glide_plane": "{111}", "form": "As core: another bonding, which relaxed from the start 'shuffle set, reconstructed', split or spread over 6 Å; Al core: another bonding, which relaxed from the start 'shuffle set, reconstructed'", "series": "The perfect 60° dislocation by host and by form, and the dislocations of AlAs.", "cell": "A periodic cell of 288 atoms, 8.0 Å long along the line, has two straight dislocations of opposite sign. Each lies 20 Å from the nearest other, and the cell was strained to cancel its mean stress, except along the line. They were begun undissociated, and the cell is too small for widely split partials. The two cores are chemically unlike, and can carry opposite charges, which shifts each one's electrostatic potential.", "method": "Plane-wave PAW DFT, at 0 K, with no vibrations or spin–orbit coupling. Every run has a cutoff of 330 eV (the middle of its fade, and below the program's default for many elements), with the DFT code's larger frozen core for As, and Gaussian smearing of 0.01 eV. r²SCAN relaxed the structures, at its own lattice. The values in HSE06 and a dielectric-dependent r²SCAN hybrid (12.1% exact exchange, which is 1/ε∞ in r²SCAN) are single points on those. Each supercell's energy follows the DFT code's search for lower electronic states, magnetic ones included. Forces are under 0.005 eV/Å on a 1×1×2 k-mesh that is shifted by a quarter step. The final energies and bands are on Γ-centred meshes, of 1×1×6 in r²SCAN, and 1×1×4 in HSE06 and the dielectric-dependent r²SCAN hybrid.", "search": "Classical potentials, fitted to other crystals of this sort or to this one, relaxed 9527 starts from elasticity, some after heating. DFT relaxed 4 of their low or well-known forms. The learned potential PET-MAD then relaxed 320 random leaps from the lowest, and DFT relaxed 3 of its other forms. Only neutral, stoichiometric cells of this period were tried.", "definition": "Energies are for each Å of one dislocation, as the mean of the two. The excess is over the same atoms in the perfect crystal, and depends on this cell. The core's energy is that less the array's anisotropic elastic energy, such that a lone dipole of width d along x has 2 E_core + 2 K ln(d/b). So it depends on the choice of b as the core's radius. The excess volume is the cell's over the crystal's for the same atoms, at the crystal's length along the line. It includes the change that would cancel the relaxation's leftover stress, by linear elasticity. Forms are compared by the core's energy, with r²SCAN's elastic energies in every method.", "known_errors": "This kind of calculation missed its check against measurements. Only 4 of 11 HSE06 level depths were within a factor of 1.5 (median error 61%), and those of partials in CdTe, ZnSe and GaN, which charge each other in these cells, were 680–850% too deep. r²SCAN matched 9 of 11 imaged forms, no better than guessing, missing AlN's edge and GaN's mixed core. Two spacings in CdTe were 1% and 11% too wide. Energies and bond lengths are unchecked. For the lowest forms of 12 partials and Lomer dislocations, a cell with 1.8 times the atoms changed the core's energy by 0.005 eV/Å (2%) on average, and the array's HSE06 gap by 0.05 eV (5%). Split and metallic cores can change several times as much. In 19 random cases, twice as many leaps from another seed found a lower form twice, by up to 0.015 eV/Å (4%), and once missed the first search's, by 0.07 eV/Å (12%). In 58 tests of r²SCAN, PBEsol and RPBE on small cells, these settings gave forces within 0.5% of those at 600 eV with the default cores.", "doubts": ["Some of these results are doubtful; see the notes after them."], "excess_energy_eV_per_ang": {"r²SCAN": 1.182, "HSE06": 1.164, "dielectric-dependent r²SCAN hybrid": 1.219}, "agreement": "They span 0.055 eV/Å, or 5% of their mean size.", "in_r²SCAN": {"core_energy_eV_per_ang": 0.546, "elastic_energy_eV_per_ang": 0.636, "prefactor_K_eV_per_ang": 0.446, "excess_volume_ang3_per_ang": 0.7, "crystal": {"lattice_ang": {"a": 5.68}, "stiffness_GPa": {"C11": 116, "C12": 55, "C44": 58}}}, "forms": {"energy_over_r²SCAN's_lowest_form_eV_per_ang": {"glide set, with a 5/7 ring and a single period (rings as seen along the line)": {"r²SCAN": 0.0, "HSE06": 0.0, "dielectric-dependent r²SCAN hybrid": 0.0}, "Al core: glide set, with a 5/7 ring and a single period; As core: another bonding, which relaxed from the start 'glide set, with a 5/7 ring and its core atoms paired along the line' (rings as seen along the line)": {"r²SCAN": 0.026, "HSE06": 0.026, "dielectric-dependent r²SCAN hybrid": 0.028}, "As core: another bonding, which relaxed from the start 'shuffle set, reconstructed', split or spread over 6 Å; Al core: another bonding, which relaxed from the start 'shuffle set, reconstructed'": {"r²SCAN": 0.136, "HSE06": 0.136, "dielectric-dependent r²SCAN hybrid": 0.146}}, "agreement": "No method puts another form more than 0.005 eV/Å below r²SCAN's lowest.", "starts_that_gave_no_form_of_their_own": {"shuffle set, with a fivefold column": "The two dislocations glided towards each other."}}, "Kohn_Sham_levels": {"about": "In eV above the perfect crystal's valence edge, as the potential at the atoms farthest from the cores places it, and at the mesh's k-points. Each lowest_empty_level includes any fall that r²SCAN finds on a mesh with 3×3 points across the line, which catches valleys away from Γ. They include the shifts from the array's strain. Where has_gap is false, bands overlap or are partly filled. bands has up to four filled and four empty ones that reach into the gap (in a magnetic cell each is one spin's), each as its lowest and highest level, its filling, and at its end nearest mid-gap its shares within 2.3 bonds of the As core and the Al core (where an even spread gives 0.12).", "r²SCAN": {"crystal's_gap": 1.81, "highest_filled_level": 0.62, "lowest_empty_level": 0.89, "has_gap": true}, "HSE06": {"crystal's_gap": 2.09, "highest_filled_level": 0.64, "lowest_empty_level": 1.17, "has_gap": true, "bands": [[-0.01, 0.2, 1.0, 0.06, 0.49], [0.05, 0.35, 1.0, 0.78, 0.03], [0.39, 0.59, 1.0, 0.85, 0.0], [0.48, 0.64, 1.0, 0.0, 0.87], [1.18, 1.28, 0.0, 0.81, 0.0], [1.9, 2.19, 0.0, 0.05, 0.26], [1.96, 2.5, 0.0, 0.08, 0.14]]}, "dielectric-dependent r²SCAN hybrid": {"crystal's_gap": 2.35, "highest_filled_level": 0.67, "lowest_empty_level": 1.35, "has_gap": true}}, "structure_in_r²SCAN": {"about": "z is along the line, and y normal to {111}. The atoms nearest to a core are given as element, x, y and z in Å from its middle, and Löwdin charge in e (less the cell's mean). Atoms count as bonded within 1.2 times the crystal's bond, and like ones that share no unlike neighbour within 1.22 times their covalent radii's sum and 1.4 bonds (1.5 if both lack a neighbour). A core is named after the element of most of its oddly bonded atoms.", "cell_ang": [[18.91, -19.65, -0.92], [22.95, 19.65, 0.7], [0.0, 0.0, 8.03]], "As core": {"period_ang": 8.03, "in_8.03_ang_of_line": {"rings_of_3_4_5_or_7_atoms": {"5": 7, "7": 5}, "atoms_without_their_four_usual_neighbours": {"Al bonded to 1 Al and 3 As": 1, "Al bonded to 1 Al and 4 As": 1, "Al bonded to 3 As": 1, "As bonded to 3 Al and 1 As": 4}}, "shortest_and_longest_bonds_ang": {"Al–As": [2.38, 2.74], "As–As": [2.48, 2.52], "Al–Al": [2.58, 2.58]}, "least_and_greatest_bond_angle_deg": [75, 158], "least_and_greatest_Voronoi_volume_percent_over_the_crystal's": [-7.2, 11.1], "electron's_potential_energy_around_it_over_the_far_atoms'_eV": -0.06, "atoms": ["As -0.35 -0.62 2.27 -0.13", "As -0.43 -0.86 6.20 -0.19", "Al -1.06 0.76 0.01 0.26", "Al -0.95 0.95 4.20 0.16", "Al 1.36 1.64 5.12 0.18", "Al 1.69 1.62 1.14 0.34", "Al 1.85 -1.60 6.82 0.34", "Al 1.92 -1.56 2.78 0.35", "As 2.52 0.72 7.08 -0.32", "As 2.61 0.73 3.16 -0.32", "As -1.93 -2.59 2.36 -0.20", "As -3.37 0.48 4.24 -0.34", "As -2.01 -2.75 6.41 -0.21", "As -3.46 0.43 0.19 -0.34", "As -1.38 3.37 7.59 -0.32", "As -1.44 3.47 3.52 -0.37", "Al -3.22 -1.96 4.37 0.33", "Al -3.27 -1.99 0.34 0.33", "As 2.74 -2.71 4.80 -0.35", "As 2.75 -2.72 0.79 -0.35", "As 1.82 3.98 1.35 -0.35", "As 1.85 3.98 5.34 -0.36"]}, "Al core": {"period_ang": 8.03, "in_8.03_ang_of_line": {"rings_of_3_4_5_or_7_atoms": {"5": 2}, "atoms_without_their_four_usual_neighbours": {"Al bonded to 1 Al and 3 As": 2, "Al bonded to 3 As": 2, "As bonded to 3 Al": 2}}, "shortest_and_longest_bonds_ang": {"Al–As": [2.36, 2.65], "Al–Al": [2.66, 2.66]}, "least_and_greatest_bond_angle_deg": [87, 154], "least_and_greatest_Voronoi_volume_percent_over_the_crystal's": [-8.2, 25.1], "electron's_potential_energy_around_it_over_the_far_atoms'_eV": 0.06, "atoms": ["Al 0.44 -1.42 6.27 0.22", "As -1.53 0.31 0.94 -0.44", "As -1.65 0.32 4.89 -0.43", "Al 1.75 0.87 5.93 0.22", "Al 0.46 -2.30 2.31 0.43", "Al 2.33 1.40 1.81 0.44", "Al -2.62 1.20 6.97 0.35", "Al -2.68 1.21 2.91 0.34", "As 1.51 -2.69 0.21 -0.35", "As 1.52 -2.73 4.40 -0.33", "Al -2.58 -1.88 0.67 0.35", "As -1.58 -2.78 6.68 -0.36", "Al -2.64 -1.89 4.73 0.35", "As 3.21 0.50 3.92 -0.34", "As 3.35 0.51 7.88 -0.35", "As -1.78 -2.92 2.68 -0.36", "As 1.49 3.48 5.53 -0.33", "As 1.54 3.70 1.50 -0.33", "Al 3.74 -1.91 4.11 0.36", "Al 3.76 -1.90 0.17 0.36", "As -2.21 3.70 7.17 -0.35", "As -2.20 3.71 3.15 -0.35", "Al 0.23 4.40 3.48 0.36", "Al 0.22 4.43 7.41 0.36"]}}, "notes_on_the_results": {"doubts": ["A core is split or spread over 6 Å, so its parts lie nearer to the other dislocation than its middle does, and its energy depends on this cell more than a compact one's."]}, "run_times": ["r²SCAN relaxations of a clean dipole's atoms and cell, in the DFT code, 7 runs (288 atoms): 248 to 803 s each on 16 vCPUs (AMD EPYC).", "r²SCAN band edges of a clean dipole, in the DFT code, 2 runs (288 atoms): 33 to 47 s each on 16 vCPUs (AMD EPYC).", "r²SCAN band edges of a clean dipole, in the DFT code (288 atoms): 20 s on one H200.", "r²SCAN single point of a clean dipole, with a search for lower electronic states, in the DFT code (288 atoms): 274 s on 16 vCPUs (AMD EPYC).", "HSE06 single point of a clean dipole, with a search for lower electronic states, in the DFT code (288 atoms): 32 s on one H200.", "dielectric-dependent r²SCAN hybrid single point of a clean dipole, with a search for lower electronic states, in the DFT code (288 atoms): 32 s on one H200.", "a search for other forms of the cores, with the learned potential PET-MAD, 2 runs (288 atoms): 608 to 626 s each on 16 vCPUs (AMD EPYC).", "r²SCAN single point of the perfect supercell, with a search for lower electronic states, in the DFT code (288 atoms): 151 s on 16 vCPUs (AMD EPYC).", "HSE06 single point of the perfect supercell, with a search for lower electronic states, in the DFT code (288 atoms): 22 s on one H200.", "dielectric-dependent r²SCAN hybrid single point of the perfect supercell, with a search for lower electronic states, in the DFT code (288 atoms): 31 s on one H200."]}